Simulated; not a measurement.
{"film": "amorphous In–Ga–Zn oxide (In:Ga:Zn = 10:1:1)", "defect": "an added N₂ molecule", "series": "N₂ molecules in amorphous In–Ga–Zn oxide (In:Ga:Zn = 10:1:1), from site to site", "method": "Plane-wave PAW DFT in our DFT code, at the one k-point (¼, ¼, ¼) and at the film's own fixed lattice. r²SCAN found the structures, with the middle of a smooth cutoff at 330 eV in the searches and then at 540 eV. HSE06, DD-PBE0 and HISS are single points at those structures, at 510 eV. DD-PBE0 has 1/ε∞ = 0.25 of exact exchange, by the film's calculated ε∞, and HISS is a double range-separated hybrid. An even number of electrons was relaxed without spin, and then tested for a lower magnetic state in r²SCAN, but not in the hybrids. \"HSE06, relaxed\" is no single point, but has each structure converged again in HSE06. At each charge DFT relaxed starting structures about the site. Where a first round of those gave a form of the wanted sort, with an even number of electrons, a learned potential proposed more. The lowest form of that sort was taken, which needn't be the lowest in the cell. Where hops were searched, it then settled, step by step, into any lower minimum that it reaches with its charge kept, either over less than 0.2 eV or, if that minimum is no hop away, by a way no higher than its lowest hop. The film wasn't annealed about it. Only whole, neutral N₂ was searched. The first starts lay within about 3.5 Å of the chosen O, and were followed wherever they relaxed to. No dispersion correction was added, which would lower a molecule's energy in the film. Its turning and rattling are treated as harmonic vibrations, which is crude in a wide void. A hop moves the defect by over 1.5 Å, or changes which anions are bonded to each other. It keeps its charge all the way, and in r²SCAN has a barrier back of at least 0.15 eV. Ways on which the charge leaves for a band weren't aimed at, and don't count. A hop may only cross the void that it's in, and leaving that can take several times as much, so the lowest doesn't show how mobile it is. It starts beside its cell's widest void, so the barriers to leaving that are probably higher than those between narrower places. A hop's barrier is r²SCAN's highest saddle over the start, with no zero-point energy or correction for images. Where it has several, those within 0.1 eV of that one were tested too, and some lower ones, as where its prefactor is large. Its rate adds the waiting time over any of them that lengthens the wait by a quarter or more in some method. An untested one may still be the slowest. A rate is along that one way, and counts no time in any minimum but the start. A hop's end may fall further. A single hop may be undone, so these aren't the activation energies of diffusion. Climbing-image nudged elastic bands (NEBs) ran towards the likeliest neighbouring minima. A saddle was sought at each hump, and any that converged was relaxed down both sides, until saddles, or NEBs with no hump, joined the two ends, or a few rounds had run. The lowest hops found are given, with each sort of end in turn. Rates are from harmonic transition-state theory with quantum modes and no thermal expansion, times Skodje and Truhlar's tunnelling factor for a parabolic barrier. A prefactor is one saddle's rate divided by exp(−barrier/kT), so it includes the zero-point energy, which the barrier leaves out. Every method's rate has r²SCAN's prefactor, in which any other mode within 15 cm⁻¹ of zero counts as 15. The modes are the whole cell's, at the lower cutoff. Structures and charges are r²SCAN's. A way that was still unjoined after a few rounds of NEBs was dropped, unless those put it under every joined hop, in which case more were run. In, Ga and Zn count as bonded to O, F or N within 2.65, 2.35 and 2.5 Å, and to Cl within 0.35 more. Two anions are bonded within 2.1 Å, or 2.3 with Cl. A metal's count of O leaves out an added O₂. Its bond to O is broken or made if it passes that length by 0.15 Å on both sides.", "film's_making": "The film is modelled by 7 cubic, periodic and stoichiometric cells of 177 atoms, with no surface and no hydrogen of their own. A learned potential cooled each from a melt, at 30 K/ps from 1,900 to 700 K, at no pressure. Most compositions were cooled more slowly, but those like this one then tend to crystallise. 1 more of this film's cells was dropped for beginning to crystallise. r²SCAN relaxed the cells to zero pressure, though a cube keeps a shear stress of about 1 GPa, and aged them: it put a vacancy (neutral, and +2) or a proton at each O, or a hydride beside each metal atom, relaxed, undid that and relaxed again, and kept any form that was over 0.04 eV lower with no O–O or metal–metal bond. A wider search can still find lower ones. A sputtered or ALD film isn't made so, and its structure may differ.", "known_errors": "At 14 sites of seven such defects in two compositions, r²SCAN's search was repeated with about twice the starts and paths. Two, of F and Cl in an O's place, found lower starts and hadn't ended. Of the others' 14 lowest barriers, eight stayed within 0.05 eV, and six fell, by 3 to 23%, so a lower hop is often missed. Converged again in cells four times as large, in r²SCAN at the lower cutoff, 13 barriers moved by 0.06 eV (root mean square; 4% of their mean), and one of them by about 20%. Another, which moves 26 atoms, didn't converge there. At the same structures, 94 r²SCAN barriers, none of them O₂'s, differed in VASP by 0.05 eV (root mean square; 4% of their mean), and the oxide ion's by 9%. Against the RPA at the same structures, 131 barriers of F, Cl, N₂ and the oxide ion differed by 8% in r²SCAN, 4% in HSE06, 5% in DD-PBE0 and 14% in HISS (root mean squares, over their mean of 1.3 eV). These defects' prefactors weren't tested, and nor was the harmonic approximation.", "lab_check": "We know of no measured barrier or rate that is surely this defect's, so these values are unchecked.", "cell": {"atoms": "In60 Ga6 Zn6 O105", "side_Å": 13.24, "film's_density_g/cm³": 6.57}, "site": "cell 3, site 117, an O that was chosen beside its cell's widest void", "charges": [{"charge": "0", "start": {"it_is": "an N₂ molecule", "bonds": ["N–N at 1.097 Å"], "its_anions": [{"atom": "N", "its_metals_(and_how_many_O_each_has)": "none", "Bader_charge_e": -0.05}, {"atom": "N", "its_metals_(and_how_many_O_each_has)": "Zn at 2.32 Å (4 O)", "Bader_charge_e": -0.09}]}, "search": "12 relaxations at neighbouring places, 16 NEBs and 13 saddles, some of which may be the same", "hops": [{"hop": "N₂ moves to another place", "its_move_Å": 2.26, "saddles_on_the_way": 2, "film's_change": {"furthest_move": "In by 2.91 Å", "move_over_0.5_Å": "4 In, 2 N and 7 O", "bonds_broken": "8 In–O and 1 Ga–O", "bonds_made": "11 In–O"}, "saddle": {"its_unstable_mode_moves_most": "In", "bonds": ["N–N at 1.101 Å"], "its_anions": [{"atom": "N", "its_metals_(and_how_many_O_each_has)": "none", "Bader_charge_e": -0.02}, {"atom": "N", "its_metals_(and_how_many_O_each_has)": "none", "Bader_charge_e": -0.09}], "atoms_within_3.5_Å_of_the_moving_N_xyz": "N 0.00 0.00 0.00; N -0.39 0.07 -1.03; O -2.02 0.23 1.57; O 0.45 -2.56 0.29; In 1.80 -1.62 -1.07; O 2.38 0.35 -1.13; Zn -0.50 2.60 -0.48; In -0.44 0.87 2.56; O -2.33 1.44 -0.77; O 0.21 2.54 1.42; O 0.39 -2.04 -2.53; In -1.59 -2.87 0.32", "imaginary_wavenumber_cm⁻¹": 44}, "end": {"it_is": "an N₂ molecule", "bonds": ["N–N at 1.097 Å"], "its_anions": [{"atom": "N", "its_metals_(and_how_many_O_each_has)": "none", "Bader_charge_e": -0.06}, {"atom": "N", "its_metals_(and_how_many_O_each_has)": "none", "Bader_charge_e": -0.02}]}, "end_over_the_start_eV": {"r²SCAN": -0.58, "HSE06": -0.85, "DD-PBE0": -0.84, "HISS": -1.12, "HSE06, relaxed": -0.85}, "barrier_eV": {"r²SCAN": 0.91, "HSE06": 0.78, "DD-PBE0": 0.79, "HISS": 0.76, "HSE06, relaxed": 0.82}, "barrier's_range_across_methods": {"eV": 0.15, "percent_of_their_mean": 18}, "zero-point_change_eV": 0.02, "rates": {"100 °C": {"prefactor_THz": 14.0, "log10_of_the_rate_per_second": {"r²SCAN": 0.8, "HSE06": 2.6, "DD-PBE0": 2.5, "HISS": 2.8, "HSE06, relaxed": 2.1}, "range_in_decades": 2.0}, "250 °C": {"prefactor_THz": 16.0, "log10_of_the_rate_per_second": {"r²SCAN": 4.4, "HSE06": 5.7, "DD-PBE0": 5.6, "HISS": 5.9, "HSE06, relaxed": 5.3}, "range_in_decades": 1.4}, "400 °C": {"prefactor_THz": 18.0, "log10_of_the_rate_per_second": {"r²SCAN": 6.4, "HSE06": 7.4, "DD-PBE0": 7.4, "HISS": 7.5, "HSE06, relaxed": 7.1}, "range_in_decades": 1.1}}, "notes": ["Much of the cell rearranges on the way, so its barrier and prefactor may depend strongly on the cell's size."]}], "barriers_of_the_other_hops_that_were_found,_in_r²SCAN_at_the_lower_cutoff_eV": [1.47, 1.69, 1.81, 1.81], "notes": ["r²SCAN's search also met a minimum 0.58 eV under the start, with the defect 2.3 Å away and 13 of the atoms moved by over 0.5 Å. That may be a gain of the film's own."]}], "note_on_the_runs": "A run of rough relaxations has up to four, with the time of all and the steps of the longest.", "run_times": ["rough r²SCAN relaxations of a search, in our DFT code, 3 runs (179 atoms): 722 to 929 s each on 4 vCPUs (AMD EPYC, Intel Xeon).", "rough r²SCAN bands, with their saddles and descents, in our DFT code, 16 runs (179 atoms): 387 to 7,807 s each on 4 vCPUs (AMD EPYC, Intel Xeon).", "r²SCAN saddle search and single point, in our DFT code (179 atoms): 340 s on 8 vCPUs (AMD EPYC).", "single points in HSE06, DD-PBE0, HISS, with the search for lower states, in our DFT code, 2 runs (179 atoms): 41 to 54 s each on one H100.", "HSE06 saddle search and single point, in our DFT code (179 atoms): 37 s on one H100.", "r²SCAN relaxation and single point, in our DFT code (179 atoms): 307 s on 8 vCPUs (AMD EPYC).", "HSE06 relaxation and single point, in our DFT code (179 atoms): 27 s on one H100.", "the whole cell's rough r²SCAN force constants, by finite differences, in our DFT code, 2 runs (179 atoms): 241 to 273 s each on one H100."]}